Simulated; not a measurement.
{"material": "R-3 ZnPtF₆(11-20) on Fm-3m NaCl(100)", "family": "junctions of semiconductors and insulators", "design": {"substrate": "NaCl", "film": "ZnPtF6", "fit": 1}, "method": "One abrupt interface between two stoichiometric slabs in vacuum, at 0 K, with the film strained to the substrate. Indices are on the axes of each space group's standard setting. Each crystal was relaxed beforehand in r²SCAN+rVV10 in VASP. The learned potential PET-MAD ranked its faces and endings, and with D3 chose the arrangement, and but for magnetic metals and some other magnets set the film's thinning and inner displacements and each slab's far face, which DFT holds as they are. r²SCAN+rVV10 in our DFT code (PAW, 480 eV, dipole correction) relaxed up to 6 Å on each side of the interface, and the same atoms of each slab alone, for up to three pairs of endings. The values are those of the pair with the highest work of separation less the cost of its two cuts, which is the potential's less what the bare slabs gain in DFT. Band edges are those of the unstrained bulk crystals in HSE06, plus any spin–orbit shift from r²SCAN in VASP, lined up by the atoms' potentials in each slab's middle, and followed to the interface along any field there.", "check_against_measurements": {"summary": "The valence offsets were compared with published measurements on 103 pairs, whatever face was measured, and the conduction offsets on 40, many of them derived from measured gaps. They were 0.91 and 0.93 eV off (root mean square). Half of the valence offsets were within 0.38 eV, but 19 missed by over 1 eV, and the worst by 3.9 eV. Sorted afterwards, those with a face that is said to be made neutral by a partly filled plane, or with a warning of a field, did no better than predicting no change, and those with a gap of over 6 eV were about 1.2 eV off. The work and the dipole are unchecked. About a fifth of the library was added after this comparison: most of its magnets, ordered alloys and semimetals, every crystal of over 24 atoms, and those with Pr, Nd or a noble gas.", "properties": {"valence offset": {"bar": "missed, with a mean error in a change of 0.92 eV, against a bar of 0.35 and 1.76 for predicting no change", "least_change_taken_as_resolved": "0.95 eV"}, "conduction offset": {"bar": "missed, with a mean error in a change of 0.70 eV, against a bar of 0.35 and 1.42 for predicting no change", "least_change_taken_as_resolved": "0.95 eV"}}}, "known_limit": "Our DFT code often warns that a k-mesh, which is shifted off Γ, lacks the crystal's symmetry. For 107 bulk crystals with that warning, the HSE06 gaps were within 0.1 eV of VASP's. Its effect on the slabs is untested.", "warnings": ["Nothing tests how far the two crystals would react in time, or whether this interface could be grown. Other faces, endings or oxygen contents can give very different values."], "caution": "Some of these results are doubtful; see the notes after them.", "substrate": {"formula": "NaCl", "space_group": "Fm-3m", "lattice_lengths_A": [5.551, 5.551, 5.551], "face": "(100)", "cells_in_the_ending": 1, "outer_planes_before_relaxing": "NaCl, NaCl at 2.8 Å", "on_the_relaxed_bare_face": "each element's outermost atom lies at a depth of 0.0 Å for Cl and 0.1 Å for Na", "hse06_gap_eV": 6.69, "r2scan_rvv10_gap_without_spin_orbit_coupling_eV": 6.02, "spin_orbit_coupling_included": false, "bare_ionisation_energy_eV": 7.54, "bare_electron_affinity_eV": 0.85}, "film": {"formula": "ZnPtF6", "space_group": "R-3", "lattice_lengths_A": [4.885, 4.885, 13.763], "face": "(11-20)", "cells_in_the_ending": 1, "outer_planes_before_relaxing": "F, F₂ at 0.8 Å, ZnPt at 1.6 Å, F₃ at 2.4 Å (the cut goes through a plane of F₃, and leaves it partly filled, with F)", "on_the_relaxed_bare_face": "each element's outermost atom lies at a depth of 0.0 Å for F, 1.5 Å for Pt and 1.8 Å for Zn", "note": "The lattice lengths are the unstrained crystal's, and the bare levels the strained film's.", "hse06_gap_eV": 4.27, "r2scan_rvv10_gap_without_spin_orbit_coupling_eV": 2.73, "spin_orbit_coupling_included": true, "bare_ionisation_energy_eV": 10.34, "bare_electron_affinity_eV": 6.07}, "fit": "2 cells of ZnPtF₆(11-20) on 5 of NaCl(100), with [1-10-1] along [001], in 77.0 Å² and 198 atoms; the film is strained by +4.1% and −4.7% in the plane and −0.6% along its normal", "values": {"valence_offset_eV": -1.44, "conduction_offset_eV": -3.86, "work_of_separation_J_per_m2": 0.45, "shortest_distance_across_A": 2.21, "interface_dipole_eV": 1.36, "alignment": "staggered (type II), with the lower conduction edge in ZnPtF₆ and the higher valence edge in NaCl"}, "standard_errors": {}, "definitions": {"valence_offset_eV": "The film's valence edge less the substrate's.", "conduction_offset_eV": "The film's conduction edge less the substrate's.", "work_of_separation_J_per_m2": "The energy to part the interface into two relaxed slabs, with the film still strained.", "shortest_distance_across_A": "The shortest distance between an atom of the substrate and one of the film.", "interface_dipole_eV": "How far joining raises the film's levels against the substrate's, from where a common vacuum level puts them."}, "search": ["the learned potential PET-MAD, with D3's dispersion, relaxed 32 placings, and has a work of separation of 0.51 J/m² for this one", "NaCl ends, before relaxing and in one cell of its face, in NaCl, NaCl at 2.8 Å", "ZnPtF₆ ends, before relaxing and in one cell of its face, in F, F₂ at 0.8 Å, ZnPt at 1.6 Å, F₃ at 2.4 Å (the cut goes through a plane of F₃, and leaves it partly filled, with F)"], "other_endings": [], "bonding": "shortest distance across 2.21 Å (F–Na, the film's atom first); contacts within 1.17 times their covalent radii and 0.7 Å of both atoms' shortest: F–Na 5.2 per nm² at 2.21–2.58 Å, Zn–Cl 1.3 per nm² at 2.21 Å", "structure": {"cell_A": [[3.925, 3.925, 0.0], [-11.776, 7.851, 0.0], [0.0, 0.0, 51.84]], "symbols": "Na Cl Na Cl Na Cl Na Cl Na Cl Na Cl Na Cl Na Cl Na Cl Na Cl Na Cl Na Cl Na Cl Na Cl Na Cl Na Cl Na Cl Na Cl Na Cl Na Cl Na Cl Na Cl Na Cl Na Cl Na Cl Na Cl Na Cl Na Cl Na Cl Na Cl Na Cl Na Cl Na Cl Na Cl Na Cl F F F Zn Pt F F F F F F Zn Pt F F F F F F Zn Pt F F F F F F Zn Pt F F F F F F Zn Pt F F F F F F Zn Pt F F F F F F Zn Pt F F F F F F Zn Pt F F F F F F Zn Pt F F F F F F Zn Pt F F F F F F Zn Pt F F F F F F Zn Pt F F F F F F Zn Pt F F F F F F Zn Pt F F F F F F Zn Pt F F F F F F Zn Pt F F F", "substrate_atoms": 70, "positions_from_the_learned_potential_A": [[-7.85, 7.85, 6.64], [-5.89, 9.81, 6.54], [-5.88, 9.82, 9.35], [-11.77, 7.85, 9.38], [-7.85, 7.85, 12.15], [-5.89, 9.81, 12.15], [-5.89, 9.81, 14.92], [-3.93, 7.85, 14.92], [-7.85, 7.85, 17.7], [-5.89, 9.81, 17.7], [-5.91, 9.84, 20.46], [-7.86, 7.88, 20.49], [-7.66, 7.7, 23.31], [-5.87, 9.85, 23.11], [-3.92, 3.92, 6.64], [-1.96, 5.89, 6.54], [-1.95, 5.89, 9.35], [-3.92, 7.85, 9.38], [-3.93, 3.93, 12.15], [-1.96, 5.89, 12.15], [-1.96, 5.89, 14.92], [-0.0, 3.93, 14.92], [-3.93, 3.93, 17.7], [-1.96, 5.89, 17.7], [-1.94, 5.89, 20.47], [-3.89, 3.91, 20.46], [-3.85, 3.95, 23.69], [-2.02, 6.0, 23.11], [-3.92, 7.85, 6.64], [-5.89, 5.89, 6.54], [-5.88, 5.89, 9.35], [-7.85, 7.85, 9.38], [-3.93, 7.85, 12.15], [-5.89, 5.89, 12.15], [-5.89, 5.89, 14.92], [-3.93, 3.93, 14.92], [-3.93, 7.85, 17.7], [-5.89, 5.89, 17.7], [-5.84, 5.85, 20.55], [-3.94, 7.88, 20.42], [-3.93, 7.87, 23.19], [-5.8, 5.83, 23.3], [-11.77, 7.85, 6.64], [-9.81, 9.81, 6.54], [-9.8, 9.82, 9.35], [0.0, 3.92, 9.38], [0.0, 0.0, 12.15], [1.96, 1.96, 12.15], [1.96, 1.96, 14.92], [-7.85, 7.85, 14.92], [0.0, 0.0, 17.7], [1.96, 1.96, 17.7], [1.95, 1.95, 20.43], [3.9, 3.93, 20.45], [-7.67, 11.45, 24.4], [1.48, 2.36, 24.6], [0.0, 3.92, 6.64], [-1.96, 1.96, 6.54], [-1.95, 1.97, 9.35], [-3.92, 3.92, 9.38], [0.0, 3.93, 12.15], [-1.96, 1.96, 12.15], [-1.96, 1.96, 14.92], [3.93, 3.93, 14.92], [0.0, 3.93, 17.7], [-1.96, 1.96, 17.7], [-1.95, 1.96, 20.69], [0.05, 3.89, 20.54], [-0.17, 4.17, 23.44], [-1.89, 1.94, 23.45], [2.84, 3.8, 45.3], [0.76, 1.71, 44.68], [-5.8, 8.35, 44.55], [-6.44, 9.77, 43.45], [-0.76, 0.99, 43.83], [-7.54, 11.31, 43.09], [-6.28, 6.12, 42.91], [-8.8, 6.87, 42.95], [-4.37, 8.1, 42.27], [-6.95, 8.66, 41.96], [-9.49, 9.35, 42.15], [1.18, 2.96, 41.36], [-8.59, 7.87, 41.27], [-7.66, 6.39, 40.44], [-10.21, 7.04, 40.59], [2.84, 3.76, 40.45], [-8.32, 8.94, 39.68], [0.84, 1.74, 39.76], [-5.63, 8.34, 39.74], [-6.64, 9.81, 38.91], [-0.75, 0.98, 38.91], [-7.67, 11.27, 38.06], [-6.28, 6.11, 38.09], [-8.94, 6.71, 38.03], [-4.33, 7.99, 37.34], [-6.99, 8.61, 37.29], [-9.54, 9.32, 37.32], [1.21, 2.94, 36.48], [-8.6, 7.84, 36.48], [-7.67, 6.36, 35.63], [-10.21, 7.1, 35.66], [2.84, 3.76, 35.61], [-8.26, 8.97, 34.92], [0.86, 1.74, 34.86], [-5.62, 8.34, 34.9], [-6.64, 9.81, 34.05], [-0.75, 0.98, 34.05], [-7.67, 11.27, 33.2], [-6.28, 6.11, 33.24], [-8.94, 6.71, 33.18], [-4.33, 7.99, 32.49], [-6.99, 8.61, 32.43], [-9.54, 9.32, 32.47], [1.21, 2.94, 31.62], [-8.6, 7.84, 31.62], [-7.63, 6.39, 30.77], [-10.21, 7.08, 30.8], [2.84, 3.78, 30.69], [-8.26, 8.99, 30.07], [0.8, 1.77, 29.92], [-5.6, 8.37, 30.07], [-6.62, 9.82, 29.2], [-0.75, 0.94, 29.11], [-7.62, 11.28, 28.26], [-6.29, 6.12, 28.44], [-8.89, 6.7, 28.37], [-4.36, 7.92, 27.58], [-6.9, 8.56, 27.67], [-9.48, 9.3, 27.45], [-6.52, 4.8, 26.99], [-8.46, 7.79, 26.79], [-7.42, 6.25, 26.05], [-10.03, 7.09, 25.93], [-7.92, 8.77, 25.23], [-5.01, 5.76, 45.3], [-3.17, 7.6, 44.68], [-1.87, 2.47, 44.55], [-2.51, 3.88, 43.45], [-4.69, 6.88, 43.83], [-3.62, 5.42, 43.09], [1.57, 4.16, 42.91], [-0.95, 4.91, 42.95], [-0.45, 2.21, 42.27], [-3.03, 2.77, 41.96], [-1.64, 7.39, 42.15], [-6.67, 4.92, 41.36], [-0.74, 5.91, 41.27], [0.19, 4.43, 40.44], [-2.36, 5.08, 40.59], [-5.01, 5.72, 40.45], [-4.4, 3.05, 39.68], [-3.08, 7.63, 39.76], [-1.71, 2.45, 39.74], [-2.71, 3.92, 38.91], [-4.67, 6.86, 38.91], [-3.74, 5.38, 38.06], [1.57, 4.15, 38.09], [-1.09, 4.75, 38.03], [-0.41, 2.1, 37.34], [-3.06, 2.72, 37.29], [-1.69, 7.35, 37.32], [-6.64, 4.9, 36.48], [-0.75, 5.88, 36.48], [0.18, 4.4, 35.63], [-2.36, 5.13, 35.66], [-5.01, 5.73, 35.61], [-4.33, 3.09, 34.92], [-3.06, 7.63, 34.86], [-1.69, 2.45, 34.9], [-2.71, 3.92, 34.05], [-4.67, 6.86, 34.05], [-3.74, 5.38, 33.2], [1.57, 4.15, 33.24], [-1.09, 4.75, 33.18], [-0.41, 2.1, 32.49], [-3.06, 2.72, 32.43], [-1.69, 7.35, 32.47], [-6.64, 4.9, 31.62], [-0.75, 5.88, 31.62], [0.21, 4.41, 30.78], [-2.34, 5.13, 30.76], [-5.0, 5.79, 30.79], [-4.34, 3.1, 30.1], [-3.1, 7.65, 30.06], [-1.74, 2.38, 29.96], [-2.72, 3.9, 29.18], [-4.68, 6.89, 29.24], [-3.81, 5.35, 28.38], [1.61, 4.05, 28.23], [-1.02, 4.55, 28.16], [-0.48, 1.98, 27.44], [-3.2, 2.74, 27.59], [-1.88, 7.23, 28.01], [1.05, 2.97, 26.71], [-0.98, 5.98, 26.85], [0.0, 4.65, 25.8], [-2.63, 5.35, 26.08], [-5.07, 3.72, 25.75]], "relaxed_positions_A": [[-7.85, 7.85, 6.64], [-5.89, 9.81, 6.54], [-5.88, 9.82, 9.35], [-11.77, 7.85, 9.38], [-7.85, 7.85, 12.15], [-5.89, 9.81, 12.15], [-5.89, 9.81, 14.92], [-3.93, 7.85, 14.92], [-7.85, 7.85, 17.7], [-5.89, 9.81, 17.7], [-5.89, 9.85, 20.45], [-7.85, 7.89, 20.51], [-7.65, 7.73, 23.25], [-5.82, 9.85, 23.12], [-3.92, 3.92, 6.64], [-1.96, 5.89, 6.54], [-1.95, 5.89, 9.35], [-3.92, 7.85, 9.38], [-3.93, 3.93, 12.15], [-1.96, 5.89, 12.15], [-1.96, 5.89, 14.92], [0.0, 3.93, 14.92], [-3.93, 3.93, 17.7], [-1.96, 5.89, 17.7], [-1.93, 5.89, 20.46], [-3.88, 3.92, 20.5], [-3.84, 3.95, 23.5], [-1.99, 6.0, 23.14], [-3.92, 7.85, 6.64], [-5.89, 5.89, 6.54], [-5.88, 5.89, 9.35], [-7.85, 7.85, 9.38], [-3.93, 7.85, 12.15], [-5.89, 5.89, 12.15], [-5.89, 5.89, 14.92], [-3.93, 3.93, 14.92], [-3.93, 7.85, 17.7], [-5.89, 5.89, 17.7], [-5.84, 5.86, 20.52], [-3.93, 7.87, 20.43], [-3.92, 7.87, 23.15], [-5.8, 5.84, 23.4], [-11.77, 7.85, 6.64], [-9.81, 9.81, 6.54], [-9.8, 9.82, 9.35], [0.0, 3.92, 9.38], [0.0, 0.0, 12.15], [1.96, 1.96, 12.15], [1.96, 1.96, 14.92], [-7.85, 7.85, 14.92], [0.0, 0.0, 17.7], [1.96, 1.96, 17.7], [1.97, 1.98, 20.4], [3.94, 3.94, 20.57], [-7.64, 11.61, 24.17], [1.56, 2.45, 24.56], [0.0, 3.92, 6.64], [-1.96, 1.96, 6.54], [-1.95, 1.97, 9.35], [-3.92, 3.92, 9.38], [0.0, 3.93, 12.15], [-1.96, 1.96, 12.15], [-1.96, 1.96, 14.92], [3.93, 3.93, 14.92], [0.0, 3.93, 17.7], [-1.96, 1.96, 17.7], [-1.92, 1.97, 20.63], [0.06, 3.91, 20.56], [-0.14, 4.18, 23.38], [-1.86, 1.98, 23.44], [2.8, 3.78, 45.27], [0.72, 1.69, 44.64], [-5.84, 8.34, 44.52], [-6.48, 9.75, 43.41], [-0.8, 0.98, 43.79], [-7.58, 11.29, 43.06], [-6.31, 6.1, 42.87], [-8.84, 6.85, 42.92], [-4.41, 8.08, 42.24], [-6.99, 8.64, 41.93], [-9.53, 9.33, 42.12], [1.14, 2.94, 41.33], [-8.63, 7.85, 41.24], [-7.7, 6.37, 40.4], [-10.25, 7.02, 40.55], [2.8, 3.74, 40.42], [-8.36, 8.92, 39.65], [0.8, 1.72, 39.72], [-5.67, 8.32, 39.7], [-6.68, 9.79, 38.87], [-0.78, 0.96, 38.87], [-7.71, 11.25, 38.02], [-6.32, 6.1, 38.06], [-8.98, 6.69, 38.0], [-4.37, 7.97, 37.31], [-7.03, 8.59, 37.25], [-9.58, 9.3, 37.29], [1.17, 2.92, 36.44], [-8.64, 7.83, 36.44], [-7.71, 6.35, 35.59], [-10.25, 7.08, 35.63], [2.8, 3.75, 35.57], [-8.3, 8.96, 34.88], [0.82, 1.72, 34.82], [-5.66, 8.32, 34.86], [-6.68, 9.79, 34.02], [-0.78, 0.96, 34.02], [-7.71, 11.25, 33.17], [-6.32, 6.1, 33.2], [-8.98, 6.69, 33.14], [-4.37, 7.97, 32.45], [-7.03, 8.59, 32.4], [-9.58, 9.3, 32.43], [1.17, 2.92, 31.59], [-8.64, 7.83, 31.59], [-7.67, 6.37, 30.75], [-10.23, 7.06, 30.78], [2.8, 3.76, 30.65], [-8.31, 8.98, 30.06], [0.77, 1.73, 29.93], [-5.64, 8.33, 30.03], [-6.67, 9.79, 29.15], [-0.78, 0.93, 29.08], [-7.66, 11.26, 28.25], [-6.27, 6.05, 28.36], [-8.98, 6.73, 28.37], [-4.35, 7.92, 27.58], [-6.92, 8.51, 27.64], [-9.48, 9.31, 27.45], [-6.53, 4.78, 26.86], [-8.52, 7.77, 26.77], [-7.55, 6.2, 26.02], [-10.13, 7.16, 25.92], [-7.93, 8.71, 25.21], [-5.05, 5.74, 45.27], [-3.21, 7.58, 44.64], [-1.91, 2.45, 44.52], [-2.55, 3.87, 43.41], [-4.73, 6.86, 43.79], [-3.66, 5.4, 43.06], [1.54, 4.14, 42.87], [-0.99, 4.89, 42.92], [-0.49, 2.19, 42.24], [-3.07, 2.76, 41.93], [-1.68, 7.37, 42.12], [-6.71, 4.9, 41.33], [-0.78, 5.89, 41.24], [0.15, 4.41, 40.4], [-2.4, 5.06, 40.55], [-5.05, 5.7, 40.42], [-4.44, 3.03, 39.65], [-3.12, 7.61, 39.72], [-1.74, 2.43, 39.7], [-2.75, 3.9, 38.87], [-4.71, 6.85, 38.87], [-3.78, 5.37, 38.02], [1.53, 4.13, 38.06], [-1.13, 4.73, 38.0], [-0.45, 2.09, 37.31], [-3.1, 2.7, 37.25], [-1.73, 7.34, 37.29], [-6.68, 4.88, 36.44], [-0.78, 5.86, 36.44], [0.14, 4.38, 35.59], [-2.4, 5.12, 35.63], [-5.05, 5.71, 35.57], [-4.37, 3.07, 34.88], [-3.1, 7.61, 34.82], [-1.73, 2.43, 34.86], [-2.75, 3.9, 34.02], [-4.71, 6.85, 34.02], [-3.78, 5.37, 33.17], [1.53, 4.13, 33.2], [-1.13, 4.73, 33.14], [-0.45, 2.09, 32.45], [-3.1, 2.7, 32.4], [-1.73, 7.34, 32.43], [-6.68, 4.88, 31.59], [-0.78, 5.86, 31.59], [0.17, 4.4, 30.74], [-2.36, 5.09, 30.74], [-5.04, 5.75, 30.75], [-4.36, 3.09, 30.07], [-3.15, 7.63, 30.04], [-1.74, 2.37, 29.95], [-2.72, 3.88, 29.14], [-4.71, 6.85, 29.19], [-3.81, 5.33, 28.38], [1.59, 4.06, 28.2], [-1.04, 4.55, 28.19], [-0.45, 1.99, 27.47], [-3.19, 2.73, 27.58], [-1.91, 7.25, 27.99], [1.08, 2.96, 26.65], [-0.99, 5.98, 26.87], [-0.01, 4.64, 25.83], [-2.63, 5.35, 26.13], [-5.1, 3.67, 25.72]], "largest_force_eV_per_A": 0.043}, "notes_on_the_results": {"warnings": ["Alone, the slab of ZnPtF₆ has states deep in its gap, as a face that isn't fully reconstructed does. Its bare levels, the dipole and the work may therefore be far from a real surface's, and so may the line-up where the crystals hardly bond.", "The joined cell has rearranged, moving an atom of Cl in NaCl by 1.5 Å, and another search could end elsewhere."]}, "run_times": ["structure search with the learned potential PET-MAD and D3 (198 atoms): 780 s on 16 vCPUs (AMD EPYC).", "r²SCAN+rVV10 potentials and edges of a bulk crystal in our DFT code, 2 runs (2 to 8 atoms): 4 to 7 s each on 16 vCPUs (AMD EPYC).", "HSE06 band edges of a bulk crystal in our DFT code, 2 runs (2 to 8 atoms): 5 to 16 s each on 16 vCPUs (Intel Xeon).", "r²SCAN+rVV10 relaxation of a slab in our DFT code, 3 runs (70 to 198 atoms): 38 to 1,546 s each on 16 vCPUs (Intel Xeon).", "r²SCAN+rVV10 single point of a slab in our DFT code, 3 runs (70 to 198 atoms): 87 to 244 s each on 16 vCPUs (Intel Xeon)."]}